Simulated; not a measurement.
{"formula": "Ti2NiSb", "space_group": "P2_1/m", "property": "plasma frequency and Fermi velocity", "method": {"name": "r²SCAN", "program": "The DFT code and BoltzTraP2 26.3.1", "known_error": "In our tests on 28 metals, its plasma frequencies missed the measured ones by 13% in the median and were mostly too high, most of all in the magnets Fe and FeSn, at 1.7 and 2.6 times the measured."}, "notes": ["BoltzTraP2 interpolated the bands from 1121 irreducible k-points. The sums over the Fermi surface are at 300 K, without spin–orbit coupling. The plasma frequency is Drude's, unscreened. All electrons are taken to have one mean free path λ, which isn't calculated. Correlations that make electrons heavier are left out."], "structure": {"cell": {"a": 5.326, "b": 3.7, "c": 7.272, "beta": 108.47}, "sites": [["Ti", "2e", 0.1689, 0.25, 0.4105], ["Ti", "2e", 0.7618, 0.25, 0.941], ["Ni", "2e", 0.1209, 0.25, 0.8047], ["Sb", "2e", 0.6114, 0.25, 0.2896]], "relaxed_in": "r²SCAN", "starting_structure": "a guess, made by putting other elements into a structure that a learned potential had relaxed, and scaling its cell"}, "values": {"plasma_frequency_eV": 2.46, "rms_fermi_velocity_1e5_m_per_s": 2.23, "resistivity_times_mean_free_path_1e-16_ohm_m2": 19.9, "lowest_plasma_frequency_eV": 1.89, "highest_plasma_frequency_eV": 3.15, "resistivity_times_mean_free_path_along_best_axis_1e-16_ohm_m2": 12.6, "resistivity_times_mean_free_path_along_worst_axis_1e-16_ohm_m2": 30.4}, "ground_state": {"method": "r²SCAN", "program": "dft", "energy_above_hull_meV_per_atom": 117, "magnetic_order": "none"}, "notes_on_the_results": {"notes": ["The plasma frequency is 3.15 eV along b, 2.15 at 9° from a and 1.89 at 9° from the normal to the ab plane, with a root mean square of 2.46. On their own k-mesh, these sums have 0.79 states per eV and atom at the Fermi level.", "The resistivity times λ is 12.6 × 10⁻¹⁶ Ω m² along b, 25.9 along a and 30.4 normal to the ab plane, with a harmonic mean of 19.9."]}, "run_times": {"this_property": ["r²SCAN single point with band energies, 5 runs (8 atoms, 324 k-points): from 9 s (bands at 160 k-points) to 26 s (bands at 1,121 k-points) on 16 vCPUs (AMD EPYC), summing to 75 s.", "BoltzTraP2, band interpolation and Boltzmann transport, 3 runs (8 atoms, 7 bands): from 3 s (160 irreducible k-points) to 7 s (1,121 irreducible k-points) on 4 vCPUs (Intel Xeon), summing to 16 s.", "Together these used 21 vCPU-minutes."]}}